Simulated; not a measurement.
{"film": "amorphous In–Ga–Mg oxide (In:Ga:Mg = 1:1:1)", "defect": "an oxygen vacancy", "series": "Oxygen vacancies in amorphous In–Ga–Mg oxide (In:Ga:Mg = 1:1:1), from site to site", "method": "Plane-wave PAW DFT in our DFT code, at the one k-point (¼, ¼, ¼) and at the film's own fixed lattice. r²SCAN found the structures, with the middle of a smooth cutoff at 330 eV in the searches and then at 540 eV. HSE06, DD-PBE0 and HISS are single points at those structures, at 510 eV. DD-PBE0 has 1/ε∞ = 0.3 of exact exchange, by the film's calculated ε∞, and HISS is a double range-separated hybrid. An even number of electrons was relaxed without spin, and then tested for a lower magnetic state in r²SCAN, but in the hybrids only at saddles with a narrow gap. \"HSE06, relaxed\" is no single point, but has each structure converged again in HSE06. At each charge DFT relaxed starting structures about the site, and for a full shell that stayed there a learned potential proposed more. The lowest form at the site was taken, which needn't be the lowest in the cell. Where hops were searched, it then settled, step by step, into any lower minimum that it reaches with its electrons kept, either over less than 0.2 eV or, if that minimum is no hop away, by a way no higher than its lowest hop. Values are for the settled form unless they say otherwise. A vacancy lies at that O site of the perfect film which is left over when all O are matched to those by the least movement, so it can move while trapped electrons stay on some of the same metals. An ionised one often settles at another site, and its main level then includes that move. Annealing, which wasn't done, would let an ionised one find lower sites and the glass close up further about it, and so raise its levels. Where no other start held two electrons, some moved metals or an O by 1 to 3 Å to make room for them, and how fast such a form arises is unknown. A hop moves an O or H by over 1.5 Å to another site, or changes what an H is bonded to. It keeps any trapped electrons at every minimum and saddle on its way, and in r²SCAN has a barrier back of at least 0.15 eV. Its barrier is r²SCAN's highest saddle over the start, with no zero-point energy or correction for images. Where it has several, those within 0.1 eV of that one were tested too, and some lower ones, as where its prefactor is large. Its rate adds the waiting time over any of them that lengthens the wait by a quarter or more in some method. An untested one may still be the slowest. A rate is along that one way, and counts no time in any minimum but the start. A hop's end may fall further. A single hop may be undone, so these aren't the activation energies of diffusion. Climbing-image nudged elastic bands (NEBs) ran towards the likeliest neighbouring minima. A saddle was sought at each hump, and any that converged was relaxed down both sides, until saddles, or NEBs with no hump, joined the two ends, or a few rounds had run. The lowest hops found are given, with each sort of end in turn. Rates are from harmonic transition-state theory with quantum modes and no thermal expansion, times Skodje and Truhlar's tunnelling factor for a parabolic barrier. A prefactor is one saddle's rate divided by exp(−barrier/kT), so it includes the zero-point energy, which the barrier leaves out. Every method's rate has r²SCAN's prefactor, in which any other mode within 15 cm⁻¹ of zero counts as 15. The modes are the whole cell's, at the lower cutoff. Structures and charges are r²SCAN's. A metal counts as bonded to O and to H within 2.65 and 2.45 Å for In, 2.35 and 2.2 Å for Ga and 2.65 and 2.45 Å for Mg. A bond to O is broken or made if it passes that by 0.15 Å on both sides. Coordinates are in Å from the O, the vacant site, the H or the middle of two H.", "film's_making": "The film is modelled by 6 cubic and periodic cells of 154 atoms, with no surface and no hydrogen of their own. They're fully oxidised (In at +3, Ga at +3, Mg at +2), so no cation dopes them, and they have no carriers. A learned potential cooled each from a melt, at 30 K/ps from 1,900 to 700 K, at no pressure. Its cations began mixed at random, and cells so small can't show whether they would separate. r²SCAN relaxed the cells to zero pressure, though a cube keeps a shear stress, mostly of 1 to 2 GPa, and aged them: it put a vacancy (neutral, and +2) or a proton at each O, or a hydride beside each metal atom, relaxed, undid that and relaxed again, and kept forms that were over 0.04 eV lower with no O–O or metal–metal bond. A wider search can still find lower ones. A sputtered or ALD film isn't made so, and its structure may differ.", "known_errors": "A random sample of defects was repeated, across some tens of amorphous oxides of In or Sn with various other cations. At the same structures, 55 r²SCAN barriers differed in VASP by 0.04 eV (root mean square; 5% of their mean). Against the RPA at the same structures, 227 barriers differed by 14% of their mean in r²SCAN, 8% in HSE06, 7% in DD-PBE0 and 18% in HISS (root mean squares). On average r²SCAN's were 7% lower, and HISS's 7% higher. The following tests are of the same methods in amorphous In–Ga–Zn oxides, and not in this film. At 34 sites r²SCAN's search was repeated with twice the effort and another seed. Of their 50 lowest barriers, 37 stayed within 0.05 eV. The rest moved by a median of 24%, and three several-fold, mostly as the defect began in another form. At the full cutoff and with opposite finite differences, 12 hops' r²SCAN prefactors moved by 0.08 of a decade (root mean square; 20%), but the harmonic approximation itself wasn't tested. Converged again in cells eight times as large, in r²SCAN at the lower cutoff, 61 barriers moved by 0.10 eV (root mean square; 12% of their mean), and most where the defect rearranges the film widely. Nine more had saddles whose filled level lay over r²SCAN's conduction edge or within 0.3 eV of it, and at least four of those ionised. Even with their electrons kept at the defect, the nine fell by 25% on average (17% in HSE06 at those structures), and two by over 75%. ", "lab_check": "Nothing that this method gives for defects in this film has been checked against measurements. Against six measured amorphous oxides with Sn or Mg, HSE06's gaps were on average 31% too narrow, and HISS's and DD-PBE0's 12 and 15% off (root mean squares). What follows is of the same method in oxides of In, Ga and Zn alone. We found no measured barrier or rate that is known to be this defect's, so these values are unchecked. Models of films' anneals and transistors' drift that were built on like calculations have missed their tests against measurements.", "cell": {"atoms": "In22 Ga22 Mg22 O88", "side_Å": 12.33, "film's_density_g/cm³": 5.2}, "site": "cell 2, site 153 (Ga2Mg), an O that was chosen at random, apart from its cell's others", "charges": [{"charge": "+2", "start": {"vacant_O_site_in_the_perfect_film": {"its_metals_(and_how_many_O_each_has)": "Ga at 1.82 Å (4 O), Ga at 1.83 Å (4 O), Mg at 2.03 Å (4 O)", "Bader_charge_e": -1.4, "electron's_potential_energy_over_the_mean_at_O_eV": -0.89}}, "search": "11 relaxations at neighbouring places, 31 NEBs and 30 saddles", "hops": [{"hop": "the vacancy moves", "saddles_on_the_way": 1, "at_the_highest": "a rearrangement on the way", "film's_change": {"furthest_move": "O by 3.09 Å", "move_over_0.5_Å": "2 O, 2 Ga and 3 Mg", "bonds_broken": "2 Ga–O and 3 Mg–O", "bonds_made": "2 Ga–O and 1 Mg–O"}, "saddle": {"its_unstable_mode_moves_most": "O", "moving_O's_metals": "Ga at 1.76 Å (3 O), Mg at 1.91 Å (5 O), Mg at 2.16 Å (4 O)", "atoms_within_3.5_Å_of_the_moving_O_xyz": "O 0.00 0.00 0.00; Ga 1.26 0.86 -0.88; Mg -1.54 0.32 1.08; Mg -1.31 -0.82 -1.52; O 1.35 -0.32 -2.28; O -1.16 -1.55 2.02; Ga 0.52 -2.25 1.69; O -2.73 -0.85 -0.12; O -1.26 2.47 1.18; O 1.33 -2.91 0.25; O -0.63 -2.72 -1.58; O -1.87 0.85 -2.47; O 2.52 2.06 -0.48; In 1.60 -2.32 -1.82", "imaginary_wavenumber_cm⁻¹": 68}, "end": {"metals_about_the_emptied_site": "InMg2"}, "end_over_the_start_eV": {"r²SCAN": -1.41, "HSE06": -1.38, "DD-PBE0": -1.41, "HISS": -1.49, "HSE06, relaxed": -1.37}, "barrier_eV": {"r²SCAN": 0.44, "HSE06": 0.5, "DD-PBE0": 0.51, "HISS": 0.57, "HSE06, relaxed": 0.5}, "barrier's_range_across_methods": {"eV": 0.12, "percent_of_their_mean": 25}, "zero-point_change_eV": -0.01, "rates": {"100 °C": {"prefactor_THz": 3.6, "log10_of_the_rate_per_second": {"r²SCAN": 6.6, "HSE06": 5.8, "DD-PBE0": 5.6, "HISS": 4.9, "HSE06, relaxed": 5.9}, "range_in_decades": 1.7}, "250 °C": {"prefactor_THz": 3.6, "log10_of_the_rate_per_second": {"r²SCAN": 8.3, "HSE06": 7.8, "DD-PBE0": 7.6, "HISS": 7.1, "HSE06, relaxed": 7.8}, "range_in_decades": 1.2}, "400 °C": {"prefactor_THz": 3.6, "log10_of_the_rate_per_second": {"r²SCAN": 9.3, "HSE06": 8.8, "DD-PBE0": 8.7, "HISS": 8.3, "HSE06, relaxed": 8.9}, "range_in_decades": 0.9}}}, {"hop": "the vacancy moves", "saddles_on_the_way": 1, "film's_change": {"furthest_move": "O by 2.20 Å", "move_over_0.5_Å": "7 O, 2 Mg, 2 In and 2 Ga", "bonds_broken": "2 In–O, 2 Ga–O and 3 Mg–O", "bonds_made": "4 In–O, 2 Ga–O and 4 Mg–O"}, "saddle": {"its_unstable_mode_moves_most": "O", "moving_O's_metals": "Ga at 1.77 Å (4 O), Mg at 1.92 Å (5 O)", "atoms_within_3.5_Å_of_the_moving_O_xyz": "O 0.00 0.00 0.00; Ga 1.03 -1.44 0.03; Mg -1.11 1.14 -1.08; O 2.17 -1.23 1.49; Ga -2.34 -1.68 -0.56; O -2.31 -0.36 -1.79; O -2.71 0.42 1.07; Mg 2.29 0.78 1.82; O 0.43 1.25 2.79; O 0.14 -3.06 0.76; In -1.51 0.49 2.78; O -1.01 3.05 -0.19; O 1.82 -2.34 -1.30; In 0.14 2.96 1.49; O -0.55 2.03 -2.72", "imaginary_wavenumber_cm⁻¹": 131}, "end": {"metals_about_the_emptied_site": "In2Mg2"}, "end_over_the_start_eV": {"r²SCAN": -1.31, "HSE06": -1.28, "DD-PBE0": -1.26, "HISS": -1.23, "HSE06, relaxed": -1.27}, "barrier_eV": {"r²SCAN": 0.78, "HSE06": 0.86, "DD-PBE0": 0.91, "HISS": 1.02, "HSE06, relaxed": 0.86}, "barrier's_range_across_methods": {"eV": 0.24, "percent_of_their_mean": 27}, "zero-point_change_eV": -0.06, "rates": {"100 °C": {"prefactor_THz": 78.0, "log10_of_the_rate_per_second": {"r²SCAN": 3.3, "HSE06": 2.3, "DD-PBE0": 1.6, "HISS": 0.1, "HSE06, relaxed": 2.3}, "range_in_decades": 3.2}, "250 °C": {"prefactor_THz": 64.0, "log10_of_the_rate_per_second": {"r²SCAN": 6.3, "HSE06": 5.6, "DD-PBE0": 5.1, "HISS": 4.0, "HSE06, relaxed": 5.5}, "range_in_decades": 2.3}, "400 °C": {"prefactor_THz": 59.0, "log10_of_the_rate_per_second": {"r²SCAN": 7.9, "HSE06": 7.4, "DD-PBE0": 7.0, "HISS": 6.1, "HSE06, relaxed": 7.3}, "range_in_decades": 1.8}}}, {"hop": "the vacancy moves", "saddles_on_the_way": 2, "at_the_highest": "a rearrangement on the way", "film's_change": {"furthest_move": "O by 3.12 Å", "move_over_0.5_Å": "5 O, 2 Ga, 3 Mg and 2 In", "bonds_broken": "2 In–O, 3 Ga–O and 7 Mg–O", "bonds_made": "2 In–O, 3 Ga–O and 4 Mg–O"}, "saddle": {"its_unstable_mode_moves_most": "Ga", "moving_O's_metals": "Ga at 1.96 Å (5 O), Ga at 2.11 Å (5 O), In at 2.24 Å (6 O), Ga at 2.24 Å (4 O)", "atoms_within_3.5_Å_of_the_moving_O_xyz": "O 0.00 0.00 0.00; Ga 1.03 -0.84 -1.44; Ga -1.78 -0.31 -1.09; In 1.08 0.48 1.90; Ga -1.83 0.22 1.29; O -0.75 -1.58 -1.94; O -2.20 1.38 -0.29; O -1.03 1.33 2.33; O -2.62 -1.15 0.48; O 0.31 -1.28 2.67; O 1.64 -2.43 -0.57; O 2.77 0.06 -1.15; Ga 1.30 -2.41 1.38; Mg -1.20 2.88 0.63; O 2.71 -0.99 1.48; O 2.12 2.12 1.24; Ga 2.70 1.77 -0.51; O 1.36 -0.20 -3.21", "imaginary_wavenumber_cm⁻¹": 93}, "end": {"metals_about_the_emptied_site": "In2Mg2"}, "end_over_the_start_eV": {"r²SCAN": -0.14, "HSE06": -0.17, "DD-PBE0": -0.2, "HISS": -0.25, "HSE06, relaxed": -0.15}, "barrier_eV": {"r²SCAN": 2.24, "HSE06": 2.2, "DD-PBE0": 2.16, "HISS": 2.16, "HSE06, relaxed": 2.2}, "barrier's_range_across_methods": {"eV": 0.08, "percent_of_their_mean": 4}, "zero-point_change_eV": 0.06, "rates": {"100 °C": {"prefactor_THz": 0.048, "log10_of_the_rate_per_second": {"r²SCAN": -19.6, "HSE06": -19.0, "DD-PBE0": -18.5, "HISS": -18.5, "HSE06, relaxed": -19.1}, "range_in_decades": 1.1}, "250 °C": {"prefactor_THz": 0.064, "log10_of_the_rate_per_second": {"r²SCAN": -10.8, "HSE06": -10.4, "DD-PBE0": -10.0, "HISS": -10.0, "HSE06, relaxed": -10.4}, "range_in_decades": 0.8}, "400 °C": {"prefactor_THz": 0.072, "log10_of_the_rate_per_second": {"r²SCAN": -5.9, "HSE06": -5.6, "DD-PBE0": -5.3, "HISS": -5.3, "HSE06, relaxed": -5.6}, "range_in_decades": 0.6}}}]}, {"charge": "0", "start": {"vacant_O_site_in_the_perfect_film": {"its_metals_(and_how_many_O_each_has)": "Ga at 1.82 Å (4 O), Ga at 1.83 Å (4 O), Mg at 2.03 Å (4 O)", "Bader_charge_e": -1.4, "electron's_potential_energy_over_the_mean_at_O_eV": -0.89}, "trapped_electrons": {"of_the_highest_filled_level": "Ga with 3 O has 18% (and gains 0.65 e), Ga with 3 O has 16% (and gains 0.59 e)", "closest_of_those_metals": "Ga–Ga at 2.41 Å, against 2.98 in the perfect film"}}, "search": "12 relaxations at neighbouring places, 28 NEBs and 32 saddles", "ionising": "It can give electrons to the conduction band. In r²SCAN the lowest such way found has its top 1.70 eV over the start. That is only an upper bound, and has no rate, since the band lies well over its true edge at this k-point. That way is lower than any hop that was found at this charge, so in r²SCAN it would probably ionise first.", "hops": [{"hop": "the vacancy moves", "saddles_on_the_way": 3, "film's_change": {"furthest_move": "O by 3.17 Å", "move_over_0.5_Å": "5 O, 2 Mg and 1 In", "bonds_broken": "3 In–O and 5 Mg–O", "bonds_made": "2 In–O, 2 Ga–O and 5 Mg–O"}, "saddle": {"its_unstable_mode_moves_most": "O", "moving_O's_metals": "Ga at 1.91 Å (4 O), Mg at 1.94 Å (4 O), In at 2.28 Å (5 O), Ga at 2.31 Å (4 O)", "atoms_within_3.5_Å_of_the_moving_O_xyz": "O 0.00 0.00 0.00; Ga 1.44 -0.39 -1.18; Mg -1.68 0.35 -0.92; In -0.29 1.43 1.75; Ga 0.46 -2.25 0.23; O -1.95 1.91 0.60; O -0.34 -0.40 2.80; Mg 1.64 -0.55 2.33; O 1.81 1.46 1.78; O 2.26 1.24 -1.48; O -1.26 -2.70 0.95; O 0.87 -0.99 -2.90; O -1.73 1.47 -2.47; O -2.89 -1.38 -1.23; O 1.43 -2.53 1.86", "imaginary_wavenumber_cm⁻¹": 188}, "end": {"trapped_electrons": {"of_the_highest_filled_level": "In with 3 O has 33% (and gains 0.96 e), Mg with 4 O has 5% (and gains 0.02 e)", "closest_of_those_metals": "In–Mg at 2.90 Å, against 3.01 in the perfect film"}, "metals_about_the_emptied_site": "In3Mg"}, "end_over_the_start_eV": {"r²SCAN": 0.12, "HSE06": 0.02, "DD-PBE0": 0.03, "HISS": 0.1, "HSE06, relaxed": 0.04}, "barrier_eV": {"r²SCAN": 2.23, "HSE06": 2.29, "DD-PBE0": 2.43, "HISS": 2.67, "HSE06, relaxed": 2.32}, "barrier's_range_across_methods": {"eV": 0.44, "percent_of_their_mean": 18}, "zero-point_change_eV": -0.04, "rates": {"100 °C": {"prefactor_THz": 49.0, "log10_of_the_rate_per_second": {"DD-PBE0": -19.1, "HISS": -22.3}, "range_in_decades": 3.2}, "250 °C": {"prefactor_THz": 43.0, "log10_of_the_rate_per_second": {"DD-PBE0": -9.8, "HISS": -12.1}, "range_in_decades": 2.3}, "400 °C": {"prefactor_THz": 41.0, "log10_of_the_rate_per_second": {"DD-PBE0": -4.6, "HISS": -6.4}, "range_in_decades": 1.8}}, "notes": ["At the saddle, in r²SCAN, HSE06 and relaxed HSE06, the highest filled level lies over the conduction edge or within 0.3 eV of it, so in a larger cell the band may take its electrons."]}], "notes": ["The search went on past any minimum in which its electrons stayed on the same two metals, or in the same lone pair of a Sn, Sb or Ge, and counted that as its own site."]}], "note_on_the_runs": "A run of rough relaxations has up to four, with the time of all and the steps of the longest.", "run_times": ["rough r²SCAN relaxations of a search, in our DFT code, 6 runs (153 atoms): 272 to 912 s each on 4 vCPUs (AMD EPYC, Intel Xeon).", "rough r²SCAN bands, with their saddles and descents, in our DFT code, 59 runs (153 atoms): 168 to 8,328 s each on 4 vCPUs (AMD EPYC, Intel Xeon).", "r²SCAN saddle search and single point, in our DFT code, 5 runs (153 atoms): 191 to 420 s each on 8 vCPUs (AMD EPYC, Intel Xeon).", "single points in HSE06, DD-PBE0, HISS, with the search for lower states, in our DFT code, 8 runs (153 atoms): 37 to 135 s each on one H100.", "HSE06 saddle search and single point, in our DFT code, 4 runs (153 atoms): 29 to 36 s each on one H100.", "r²SCAN relaxation and single point, in our DFT code, 4 runs (153 atoms): 114 to 529 s each on 8 vCPUs (AMD EPYC, Intel Xeon).", "HSE06 relaxation and single point, in our DFT code, 4 runs (153 atoms): 24 to 33 s each on one H100.", "the whole cell's rough r²SCAN force constants, by finite differences, in our DFT code, 6 runs (153 atoms): 154 to 189 s each on one H100."]}